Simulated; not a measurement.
{"material": "P-4m2 AlGaAs₂(100) [zincblende (110)] on Pmc2₁ ScAlN₂(110) [wurtzite (10-10)]", "family": "junctions of semiconductors and insulators", "design": {"substrate": "ScAlN2", "film": "AlGaAs2", "fit": 1}, "method": "One abrupt interface between two stoichiometric slabs in vacuum, at 0 K, with the film strained to the substrate. Indices are on the axes of each space group's standard setting. Each crystal was relaxed beforehand in r²SCAN+rVV10 in VASP. The learned potential PET-MAD ranked its faces and endings, and with D3 chose the arrangement, and but for magnetic metals and some other magnets set the film's thinning and inner displacements and each slab's far face, which DFT holds as they are. r²SCAN+rVV10 in our DFT code (PAW, 480 eV, dipole correction) relaxed up to 6 Å on each side of the interface, and the same atoms of each slab alone, for up to three pairs of endings. The values are those of the pair with the highest work of separation less the cost of its two cuts, which is the potential's less what the bare slabs gain in DFT. Band edges are those of the unstrained bulk crystals in HSE06, plus any spin–orbit shift from r²SCAN in VASP, lined up by the atoms' potentials in each slab's middle, and followed to the interface along any field there.", "check_against_measurements": {"summary": "The valence offsets were compared with published measurements on 103 pairs, whatever face was measured, and the conduction offsets on 40, many of them derived from measured gaps. They were 0.91 and 0.93 eV off (root mean square). Half of the valence offsets were within 0.38 eV, but 19 missed by over 1 eV, and the worst by 3.9 eV. Sorted afterwards, those with a face that is said to be made neutral by a partly filled plane, or with a warning of a field, did no better than predicting no change, and those with a gap of over 6 eV were about 1.2 eV off. The work and the dipole are unchecked. About a fifth of the library was added after this comparison: most of its magnets, ordered alloys and semimetals, every crystal of over 24 atoms, and those with Pr, Nd or a noble gas.", "properties": {"valence offset": {"bar": "missed, with a mean error in a change of 0.92 eV, against a bar of 0.35 and 1.76 for predicting no change", "least_change_taken_as_resolved": "0.95 eV"}, "conduction offset": {"bar": "missed, with a mean error in a change of 0.70 eV, against a bar of 0.35 and 1.42 for predicting no change", "least_change_taken_as_resolved": "0.95 eV"}}}, "warnings": ["Under this face, AlGaAs₂'s ordered cell has planes with unlike shares of Ga and Al, where a random alloy's are alike. So its bare levels and the values belong to this ordering and ending, and needn't be the alloy's.", "ScAlN₂ is a small ordered cell, which stands for a crystal whose mixed atoms are usually disordered. Its gap and band edges may differ from a random one's by a few tenths of an eV.", "AlGaAs₂ is a small ordered cell, which stands for a crystal whose mixed atoms are usually disordered. Its gap and band edges may differ from a random one's by a few tenths of an eV.", "Nothing tests how far the two crystals would react in time, or whether this interface could be grown. Other faces, endings or oxygen contents can give very different values."], "substrate": {"formula": "ScAlN2", "space_group": "Pmc2_1", "lattice_lengths_A": [3.322, 5.916, 4.934], "face": "(110)", "cells_in_the_ending": 1, "outer_planes_before_relaxing": "ScAlN₂, ScAlN₂ at 1.0 Å, ScAlN₂ at 3.0 Å", "on_the_relaxed_bare_face": "each element's outermost atom lies at a depth of 0.0 Å for Sc, 0.1 Å for N and 0.5 Å for Al", "hse06_gap_eV": 4.21, "r2scan_rvv10_gap_without_spin_orbit_coupling_eV": 3.37, "spin_orbit_coupling_included": false, "bare_ionisation_energy_eV": 5.17, "bare_electron_affinity_eV": 0.96}, "film": {"formula": "AlGaAs2", "space_group": "P-4m2", "lattice_lengths_A": [3.996, 3.996, 5.672], "face": "(100)", "cells_in_the_ending": 1, "outer_planes_before_relaxing": "AlAs, GaAs at 2.0 Å", "on_the_relaxed_bare_face": "each element's outermost atom lies at a depth of 0.0 Å for As, 0.7 Å for Al and 2.2 Å for Ga", "note": "The lattice lengths are the unstrained crystal's, and the bare levels the strained film's.", "hse06_gap_eV": 1.75, "r2scan_rvv10_gap_without_spin_orbit_coupling_eV": 1.46, "spin_orbit_coupling_included": true, "bare_ionisation_energy_eV": 5.38, "bare_electron_affinity_eV": 3.63}, "fit": "3 cells of AlGaAs₂(100) on 2 of ScAlN₂(110), with [011] along [1-10], in 66.9 Å² and 184 atoms; the film is strained by +0.7% and −2.2% in the plane and +0.7% along its normal", "values": {"valence_offset_eV": 1.42, "conduction_offset_eV": -1.04, "work_of_separation_J_per_m2": 1.37, "shortest_distance_across_A": 1.88, "interface_dipole_eV": 1.63, "alignment": "straddling (type I), with the lower conduction edge in AlGaAs₂ and the higher valence edge in AlGaAs₂"}, "standard_errors": {}, "definitions": {"valence_offset_eV": "The film's valence edge less the substrate's.", "conduction_offset_eV": "The film's conduction edge less the substrate's.", "work_of_separation_J_per_m2": "The energy to part the interface into two relaxed slabs, with the film still strained.", "shortest_distance_across_A": "The shortest distance between an atom of the substrate and one of the film.", "interface_dipole_eV": "How far joining raises the film's levels against the substrate's, from where a common vacuum level puts them."}, "search": ["the learned potential PET-MAD, with D3's dispersion, relaxed 64 placings of 2 pairs of endings, and has a work of separation of 1.37 J/m² for this one", "ScAlN₂ ends, before relaxing and in one cell of its face, in ScAlN₂, ScAlN₂ at 1.0 Å, ScAlN₂ at 3.0 Å", "AlGaAs₂ ends, before relaxing and in one cell of its face, in AlAs, GaAs at 2.0 Å", "ScAlN₂'s indices are on its ordered cell's axes, and its (110) is the (10-10) face of its parent wurtzite", "AlGaAs₂'s indices are on its ordered cell's axes, and its (100) is the (110) face of its parent zincblende"], "other_endings": ["in the same DFT with AlGaAs₂ ending in GaAs, AlAs at 2.0 Å, which ranks 0.33 J/m² behind: valence offset +1.54 eV, conduction offset −0.92 eV, dipole +1.86 eV and work of separation 1.04 J/m², with a bare ionisation energy of 5.49 eV for AlGaAs₂ and Ga–N nearest across (its joined cell's furthest atom, of Ga, moved 0.93 Å)"], "bonding": "shortest distance across 1.88 Å (Al–N, the film's atom first); contacts within 1.17 times their covalent radii and 0.7 Å of both atoms' shortest: Al–N 3.0 per nm² at 1.88 Å, As–Al 1.5 per nm² at 2.44 Å, As–Sc 4.5 per nm² at 2.80–3.29 Å, Al–Sc 1.5 per nm² at 3.20 Å", "structure": {"cell_A": [[0.0, 6.784, 0.0], [-9.868, 0.0, 0.0], [0.0, 0.0, 56.0]], "symbols": "N Sc Al N N Al Sc N N Sc Al N N Al Sc N N Sc Al N N Al Sc N N Sc Al N N Al Sc N N Sc Al N N Al Sc N N Sc Al N N Al Sc N N Sc Al N N Al Sc N N Sc Al N N Al Sc N N Sc Al N N Al Sc N N Sc Al N N Al Sc N N Sc Al N N Al Sc N N Sc Al N N Al Sc N N Sc Al N N Al Sc N N Sc Al N N Al Sc N Ga As Al As Ga As Al As Ga As Al As Ga As Al As Ga As Al As Ga As Al As Ga As Al As Ga As Al As Ga As Al As Ga As Al As Ga As Al As Ga As Al As Ga As Al As Ga As Al As Ga As Al As Ga As Al As Ga As Al As Ga As Al As", "substrate_atoms": 112, "positions_from_the_learned_potential_A": [[-0.44, 4.73, 6.7], [-2.42, 4.68, 6.54], [-2.27, 1.22, 7.03], [-0.53, 1.12, 6.66], [-3.0, 6.41, 7.48], [-4.9, 6.36, 7.51], [-0.01, 2.88, 7.53], [-2.77, 2.9, 7.64], [-0.33, 6.38, 9.47], [-2.48, 6.29, 9.5], [-2.37, 2.87, 9.56], [-0.5, 2.75, 9.56], [-2.96, 1.3, 10.37], [-4.86, 1.21, 10.44], [-0.01, 4.52, 10.48], [-2.78, 4.48, 10.52], [-0.31, 1.23, 12.34], [-2.47, 1.18, 12.36], [-2.38, 4.5, 12.41], [-0.5, 4.39, 12.47], [-2.96, 2.95, 13.28], [-4.84, 2.85, 13.34], [-0.0, 6.16, 13.38], [-2.77, 6.12, 13.4], [-0.31, 2.85, 15.24], [-2.47, 2.81, 15.26], [-2.38, 6.12, 15.31], [-0.5, 6.02, 15.36], [-2.96, 4.58, 16.17], [-4.84, 4.47, 16.23], [-0.0, 1.0, 16.28], [-2.77, 0.96, 16.3], [-0.31, 4.48, 18.13], [-2.47, 4.44, 18.16], [-2.38, 0.96, 18.2], [-0.5, 0.86, 18.26], [-2.96, 6.2, 19.07], [-4.84, 6.1, 19.13], [-0.0, 2.63, 19.17], [-2.77, 2.59, 19.2], [-0.32, 6.13, 21.03], [-2.47, 6.1, 21.09], [-2.37, 2.59, 21.05], [-0.48, 2.5, 21.15], [-2.98, 1.11, 21.98], [-4.85, 0.97, 22.01], [-9.85, 4.28, 22.02], [-2.82, 4.17, 21.99], [-0.33, 1.0, 23.9], [-2.51, 1.14, 23.96], [-2.4, 4.22, 23.84], [-0.54, 4.06, 24.0], [-3.2, 2.99, 25.08], [-5.04, 2.72, 24.63], [-0.42, 5.95, 24.89], [-2.61, 5.95, 24.41], [-5.37, 4.73, 6.7], [-7.35, 4.68, 6.54], [-7.2, 1.22, 7.03], [-5.46, 1.12, 6.66], [-7.93, 6.41, 7.48], [-9.83, 6.36, 7.51], [-4.94, 2.88, 7.53], [-7.7, 2.9, 7.64], [-5.26, 6.38, 9.47], [-7.41, 6.29, 9.5], [-7.3, 2.87, 9.56], [-5.43, 2.75, 9.56], [-7.9, 1.3, 10.37], [-9.79, 1.21, 10.44], [-4.94, 4.52, 10.48], [-7.71, 4.48, 10.52], [-5.24, 1.23, 12.34], [-7.4, 1.18, 12.36], [-7.31, 4.5, 12.41], [-5.43, 4.39, 12.47], [-7.9, 2.95, 13.28], [-9.78, 2.85, 13.34], [-4.94, 6.16, 13.38], [-7.71, 6.12, 13.4], [-5.24, 2.85, 15.24], [-7.4, 2.81, 15.26], [-7.31, 6.12, 15.31], [-5.43, 6.02, 15.36], [-7.9, 4.58, 16.17], [-9.78, 4.47, 16.23], [-4.94, 1.0, 16.28], [-7.71, 0.96, 16.3], [-5.24, 4.48, 18.13], [-7.4, 4.44, 18.16], [-7.31, 0.96, 18.2], [-5.43, 0.86, 18.26], [-7.9, 6.2, 19.07], [-9.78, 6.1, 19.13], [-4.94, 2.63, 19.17], [-7.71, 2.59, 19.2], [-5.24, 6.15, 21.02], [-7.41, 6.1, 21.04], [-7.33, 2.59, 21.12], [-5.45, 2.51, 21.18], [-7.88, 1.04, 22.04], [-9.77, 0.96, 22.02], [-4.96, 4.33, 21.99], [-7.72, 4.25, 22.04], [-5.18, 0.95, 23.98], [-7.4, 0.8, 24.06], [-7.36, 4.29, 23.95], [-5.48, 4.37, 23.98], [-7.65, 2.65, 24.76], [-9.53, 2.58, 24.72], [-4.55, 5.92, 25.03], [-8.16, 5.72, 25.02], [-8.56, 1.43, 48.76], [-9.54, 6.13, 49.46], [-8.82, 5.17, 47.3], [-9.65, 2.89, 47.18], [-8.79, 1.76, 45.17], [-9.62, 6.25, 45.22], [-8.8, 5.17, 43.18], [-9.64, 2.89, 43.18], [-8.8, 1.78, 41.17], [-9.63, 6.28, 41.17], [-8.8, 5.17, 39.16], [-9.64, 2.89, 39.16], [-8.8, 1.78, 37.15], [-9.63, 6.28, 37.14], [-8.8, 5.17, 35.13], [-9.64, 2.89, 35.13], [-8.8, 1.78, 33.12], [-9.63, 6.28, 33.12], [-8.84, 5.24, 31.0], [-9.64, 2.93, 31.12], [-9.01, 1.83, 29.02], [-9.52, 6.26, 28.83], [-8.28, 4.99, 26.75], [-0.03, 3.06, 27.08], [-5.27, 3.69, 48.76], [-6.25, 1.6, 49.46], [-5.53, 0.65, 47.3], [-6.36, 5.15, 47.18], [-5.5, 4.02, 45.17], [-6.33, 1.73, 45.22], [-5.51, 0.65, 43.18], [-6.35, 5.15, 43.18], [-5.51, 4.04, 41.17], [-6.34, 1.76, 41.17], [-5.51, 0.65, 39.16], [-6.35, 5.15, 39.16], [-5.51, 4.04, 37.15], [-6.34, 1.76, 37.14], [-5.51, 0.65, 35.13], [-6.35, 5.15, 35.13], [-5.51, 4.04, 33.12], [-6.34, 1.76, 33.12], [-5.51, 0.66, 31.15], [-6.39, 5.19, 31.2], [-5.37, 4.02, 29.36], [-6.52, 1.87, 29.25], [-5.33, 0.36, 27.88], [-5.96, 4.94, 27.24], [-1.98, 5.95, 48.76], [-2.96, 3.87, 49.46], [-2.24, 2.91, 47.3], [-3.07, 0.63, 47.18], [-2.21, 6.28, 45.17], [-3.04, 3.99, 45.22], [-2.22, 2.91, 43.18], [-3.06, 0.63, 43.18], [-2.22, 6.3, 41.17], [-3.05, 4.02, 41.17], [-2.22, 2.91, 39.16], [-3.06, 0.63, 39.16], [-2.22, 6.3, 37.15], [-3.05, 4.02, 37.14], [-2.22, 2.91, 35.13], [-3.06, 0.63, 35.13], [-2.22, 6.3, 33.12], [-3.05, 4.02, 33.12], [-2.2, 2.88, 31.11], [-3.03, 0.6, 31.1], [-2.13, 6.22, 29.11], [-2.99, 3.94, 29.08], [-2.51, 2.88, 26.83], [-3.08, 0.55, 27.17]], "relaxed_positions_A": [[-0.44, 4.73, 6.7], [-2.42, 4.68, 6.54], [-2.27, 1.22, 7.03], [-0.53, 1.12, 6.66], [-3.0, 6.41, 7.48], [-4.9, 6.36, 7.51], [-0.01, 2.88, 7.53], [-2.77, 2.9, 7.64], [-0.33, 6.38, 9.47], [-2.48, 6.29, 9.5], [-2.37, 2.87, 9.56], [-0.5, 2.75, 9.56], [-2.96, 1.3, 10.37], [-4.86, 1.21, 10.44], [-0.01, 4.52, 10.48], [-2.78, 4.48, 10.52], [-0.31, 1.23, 12.34], [-2.47, 1.18, 12.36], [-2.38, 4.5, 12.41], [-0.5, 4.39, 12.47], [-2.96, 2.95, 13.28], [-4.84, 2.85, 13.34], [-0.0, 6.16, 13.38], [-2.77, 6.12, 13.4], [-0.31, 2.85, 15.24], [-2.47, 2.81, 15.26], [-2.38, 6.12, 15.31], [-0.5, 6.02, 15.36], [-2.96, 4.58, 16.17], [-4.84, 4.47, 16.23], [-0.0, 1.0, 16.28], [-2.77, 0.96, 16.3], [-0.31, 4.48, 18.13], [-2.47, 4.44, 18.16], [-2.38, 0.96, 18.2], [-0.5, 0.86, 18.26], [-2.96, 6.2, 19.07], [-4.84, 6.1, 19.13], [-0.0, 2.63, 19.17], [-2.77, 2.59, 19.2], [-0.32, 6.13, 21.03], [-2.48, 6.1, 21.1], [-2.36, 2.59, 21.05], [-0.47, 2.49, 21.15], [-2.97, 1.11, 21.98], [-4.85, 0.96, 22.02], [-9.86, 4.27, 22.03], [-2.82, 4.16, 21.98], [-0.32, 1.0, 23.91], [-2.5, 1.14, 23.96], [-2.4, 4.21, 23.83], [-0.54, 4.05, 24.0], [-3.21, 3.0, 25.08], [-5.05, 2.71, 24.65], [-0.44, 5.94, 24.91], [-2.6, 5.95, 24.36], [-5.37, 4.73, 6.7], [-7.35, 4.68, 6.54], [-7.2, 1.22, 7.03], [-5.46, 1.12, 6.66], [-7.93, 6.41, 7.48], [-9.83, 6.36, 7.51], [-4.94, 2.88, 7.53], [-7.7, 2.9, 7.64], [-5.26, 6.38, 9.47], [-7.41, 6.29, 9.5], [-7.3, 2.87, 9.56], [-5.43, 2.75, 9.56], [-7.9, 1.3, 10.37], [-9.79, 1.21, 10.44], [-4.94, 4.52, 10.48], [-7.71, 4.48, 10.52], [-5.24, 1.23, 12.34], [-7.4, 1.18, 12.36], [-7.31, 4.5, 12.41], [-5.43, 4.39, 12.47], [-7.9, 2.95, 13.28], [-9.78, 2.85, 13.34], [-4.94, 6.16, 13.38], [-7.71, 6.12, 13.4], [-5.24, 2.85, 15.24], [-7.4, 2.81, 15.26], [-7.31, 6.12, 15.31], [-5.43, 6.02, 15.36], [-7.9, 4.58, 16.17], [-9.78, 4.47, 16.23], [-4.94, 1.0, 16.28], [-7.71, 0.96, 16.3], [-5.24, 4.48, 18.13], [-7.4, 4.44, 18.16], [-7.31, 0.96, 18.2], [-5.43, 0.86, 18.26], [-7.9, 6.2, 19.07], [-9.78, 6.1, 19.13], [-4.94, 2.63, 19.17], [-7.71, 2.59, 19.2], [-5.24, 6.15, 21.02], [-7.41, 6.1, 21.04], [-7.33, 2.58, 21.12], [-5.45, 2.51, 21.17], [-7.88, 1.03, 22.04], [-9.76, 0.95, 22.02], [-4.96, 4.32, 22.0], [-7.73, 4.25, 22.04], [-5.17, 0.95, 23.98], [-7.41, 0.78, 24.07], [-7.36, 4.29, 23.96], [-5.47, 4.37, 23.98], [-7.64, 2.64, 24.73], [-9.52, 2.57, 24.74], [-4.53, 5.92, 25.01], [-8.17, 5.71, 25.01], [-8.55, 1.45, 48.76], [-9.53, 6.14, 49.46], [-8.81, 5.19, 47.31], [-9.64, 2.91, 47.18], [-8.78, 1.77, 45.18], [-9.61, 6.26, 45.22], [-8.79, 5.19, 43.19], [-9.63, 2.91, 43.19], [-8.79, 1.8, 41.18], [-9.62, 6.3, 41.18], [-8.79, 5.19, 39.16], [-9.63, 2.91, 39.16], [-8.79, 1.8, 37.15], [-9.62, 6.3, 37.15], [-8.79, 5.19, 35.14], [-9.63, 2.91, 35.14], [-8.79, 1.8, 33.13], [-9.62, 6.3, 33.13], [-8.83, 5.25, 31.01], [-9.63, 2.94, 31.12], [-9.0, 1.85, 29.02], [-9.51, 6.27, 28.82], [-8.27, 5.03, 26.76], [-0.05, 3.12, 27.09], [-5.26, 3.71, 48.76], [-6.24, 1.62, 49.46], [-5.52, 0.66, 47.31], [-6.35, 5.17, 47.18], [-5.49, 4.04, 45.18], [-6.32, 1.74, 45.22], [-5.5, 0.66, 43.19], [-6.34, 5.17, 43.19], [-5.5, 4.06, 41.18], [-6.33, 1.78, 41.18], [-5.5, 0.66, 39.16], [-6.34, 5.17, 39.16], [-5.5, 4.06, 37.15], [-6.33, 1.78, 37.15], [-5.5, 0.66, 35.14], [-6.34, 5.17, 35.14], [-5.5, 4.06, 33.13], [-6.33, 1.78, 33.13], [-5.5, 0.67, 31.14], [-6.38, 5.21, 31.2], [-5.36, 4.03, 29.36], [-6.5, 1.88, 29.21], [-5.29, 0.36, 27.87], [-5.95, 4.95, 27.23], [-1.97, 5.97, 48.76], [-2.95, 3.88, 49.46], [-2.23, 2.93, 47.31], [-3.06, 0.65, 47.18], [-2.21, 6.3, 45.18], [-3.03, 4.0, 45.22], [-2.21, 2.92, 43.19], [-3.05, 0.65, 43.19], [-2.21, 6.32, 41.18], [-3.04, 4.04, 41.18], [-2.21, 2.92, 39.16], [-3.05, 0.65, 39.16], [-2.21, 6.32, 37.15], [-3.04, 4.04, 37.15], [-2.21, 2.92, 35.14], [-3.05, 0.65, 35.14], [-2.21, 6.32, 33.13], [-3.04, 4.04, 33.13], [-2.19, 2.89, 31.11], [-3.02, 0.6, 31.1], [-2.12, 6.21, 29.11], [-2.99, 3.94, 29.06], [-2.52, 2.88, 26.82], [-3.04, 0.54, 27.15]], "largest_force_eV_per_A": 0.038}, "run_times": ["structure search with the learned potential PET-MAD and D3 (184 atoms): 515 s on 16 vCPUs (AMD EPYC).", "r²SCAN+rVV10 potentials and edges of a bulk crystal in our DFT code, 2 runs (4 to 8 atoms): 4 to 7 s each on 16 vCPUs (AMD EPYC, Intel Xeon).", "HSE06 band edges of a bulk crystal in our DFT code, 2 runs (4 to 8 atoms): 5 to 9 s each on 16 vCPUs (AMD EPYC).", "r²SCAN+rVV10 relaxation of a slab in our DFT code, 5 runs (72 to 184 atoms): 95 to 780 s each on 16 vCPUs (Intel Xeon).", "r²SCAN+rVV10 single point of a slab in our DFT code, 5 runs (72 to 184 atoms): 33 to 337 s each on 16 vCPUs (AMD EPYC, Intel Xeon)."]}